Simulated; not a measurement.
{"formula": "Ca2EuI6", "space_group": "C2/m", "property": "effective masses", "method": {"name": "r²SCAN+rVV10 without spin–orbit coupling or phonons, as the bare bands' conductivity masses, averaged over each edge's carriers at 300 K", "program": "The DFT code and BoltzTraP2 26.3.1", "known_error": "We have no test on magnets or on bands as narrow as its holes', whose masses depend strongly on the functional, and whose real carriers often hop as small polarons."}, "notes": ["A carrier's mass is the harmonic mean over directions.", "The distance to the next band is the least at one k-point, among the states within 0.1 eV of the edge.", "A density-of-states mass is that of one band with both spins which would hold as many carriers.", "Spin–orbit coupling on its heavy atoms can change the masses markedly.", "The moments are held in their order, which a real crystal may have lost at 300 K. Another order, even of nearly the same energy, can halve or double a heavy mass.", "Values are capped at 50 mₑ. A heavier mass is only rough, and the interpolation's noise can make it far too light.", "r²SCAN+rVV10 puts europium's filled 4f states too high, so the holes here may be theirs where a real crystal's aren't.", "Coordinates of k are in the reciprocal axes of the conventional cell.", "The remaining notes are on the crystal's structure and ground state.", "r²SCAN can make the volume of a compound of divalent Eu 5% too small.", "r²SCAN puts europium's filled 4f states too high, so the real gap may be much wider than r²SCAN's.", "With spin–orbit coupling a gap in r²SCAN+rVV10 is usually too narrow, so it needn't be nearer the real one than the gap without.", "r²SCAN+rVV10 can choose the wrong magnetic order, or give one to a crystal that really has none."], "caution": "Some of these results are doubtful; see the notes after them.", "structure": {"cell": {"a": 19.144, "b": 4.527, "c": 8.771, "beta": 100.16}, "sites": [["Ca", "4i", 0.3323, 0, 0.6636], ["Eu", "2a", 0, 0, 0], ["I", "4i", 0.1713, 0, 0.0896], ["I", "4i", 0.1664, 0, 0.5841], ["I", "4i", 0.4986, 0, 0.7382]], "relaxed_in": "r²SCAN+rVV10", "starting_structure": "a guess, made by putting other elements into another crystal's structure, and relaxing or resizing it with learned potentials"}, "values": {"electron_mass_mₑ": 0.64, "electron_masses_by_direction_mₑ": {"along b": 0.37, "at 2° from c": 0.64, "at 2° from the normal to the bc plane": 2.3}, "electron_mass_within_layers_mₑ": 0.56, "electron_density_of_states_mass_mₑ": 0.55, "effective_density_of_conduction_states_at_300_K_per_cm3": 1e+19, "conduction_bottom_at": "zone-boundary point k = (1, 0, 0)", "distance_to_the_next_conduction_band_of_its_spin_eV": 0.42, "distance_to_the_conduction_bottom_of_the_other_spin_eV": 0.27, "hole_mass_mₑ": 25, "hole_masses_by_direction_mₑ": {"along b": 8.8, "along c": "over 50", "normal to the bc plane": "over 50"}, "hole_mass_within_layers_mₑ": 17, "hole_density_of_states_mass_mₑ": 12, "effective_density_of_valence_states_at_300_K_per_cm3": 1e+21, "valence_top_at": "zone-boundary point k = (1, 0, −0.5)", "distance_to_the_next_valence_band_of_its_spin_eV": 0.0, "distance_to_the_valence_top_of_the_other_spin_eV": 2.55}, "ground_state": {"method": "r²SCAN+rVV10", "program": "dft", "energy_above_hull_meV_per_atom": 7, "magnetic_order": "ferromagnetic", "kind_of_order_is_decided_in_this_method": false}, "notes_on_the_results": {"notes": ["The valence band comes within 0.02 eV of its top at the zone-boundary point k = (1, 0, 0) too.", "Holes, whose edge lies at the zone-boundary point k = (1, 0, −0.5): 8.81 mₑ along b, 200 along c and 1600 normal to the bc plane, with a harmonic mean of 25.2. Within the layers the mass runs from 8.81 mₑ along b to 440 at 21° from [101], with a harmonic mean of 17.3, or 15.0 with the heavier counted as 50. Their band comes within 0.02 eV of that edge at the zone-boundary point k = (1, 0, 0), where the gap counts as direct. Their density-of-states mass, that of one band with both spins which would hold as many carriers as all their valleys do, is 12.0 mₑ. At the edge's own wavevector, the next band of its spin lies 0.06 eV lower. Among the states within 0.1 eV of the edge, that vertical distance falls to zero. The other spin's edge lies about 2.55 eV lower.", "The gap of these bands, 1.07 eV, is well under HSE06's, 3.11, so their edges may be other states than the real ones, or have other shapes.", "The remaining notes are on the crystal's structure and ground state.", "The magnetic order is undecided, since the lowest states are too close to rank with confidence.", "The gap depends on the order: in r²SCAN+rVV10 and on the same k-points, another state, with opposed spins and no net moment, has a gap that is 0.09 eV wider."]}, "run_times": {"this_property": ["r²SCAN+rVV10 single point with band energies, 5 runs (9 atoms, 256 k-points, spin-polarised): from 56 s (bands at 50 k-points) to 91 s (bands at 234 k-points) on 16 vCPUs (Intel Xeon), summing to 6.7 min.", "BoltzTraP2, band interpolation and Boltzmann transport (9 atoms, 10 bands, 506 irreducible k-points): 6 s on 4 vCPUs (Intel Xeon).", "Together these used 1.8 vCPU-hours."]}}